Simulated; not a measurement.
{"formula": "Zr5Au3S", "space_group": "P6_3/mcm", "property": "plasma frequency and Fermi velocity", "method": {"name": "r²SCAN", "program": "The DFT code and BoltzTraP2 26.3.1", "known_error": "In our tests on 28 metals, its plasma frequencies missed the measured ones by 13% in the median and were mostly too high, most of all in the magnets Fe and FeSn, at 1.7 and 2.6 times the measured."}, "notes": ["BoltzTraP2 interpolated the bands from 2304 irreducible k-points. The sums over the Fermi surface are at 300 K, without spin–orbit coupling. The plasma frequency is Drude's, unscreened. All electrons are taken to have one mean free path λ, which isn't calculated. Correlations that make electrons heavier are left out.", "These are the figures of the magnetic order that is given, and can change much with that order."], "caution": "The crystal's structure or ground state is in some doubt; see the notes after the results.", "structure": {"cell": {"a": 8.511, "c": 5.611}, "sites": [["Zr", "4d", "1/3", "2/3", 0], ["Zr", "6g", 0.2521, 0, 0.25], ["Au", "6g", 0.5971, 0, 0.25], ["S", "2b", 0, 0, 0]], "relaxed_in": "r²SCAN", "starting_structure": "a guess, made by putting other elements into another crystal's structure, and relaxing or resizing it with learned potentials"}, "values": {"plasma_frequency_eV": 2.11, "rms_fermi_velocity_1e5_m_per_s": 2.02, "resistivity_times_mean_free_path_1e-16_ohm_m2": 25.6, "lowest_plasma_frequency_eV": 1.52, "highest_plasma_frequency_eV": 2.97, "resistivity_times_mean_free_path_along_best_axis_1e-16_ohm_m2": 14.8, "resistivity_times_mean_free_path_along_worst_axis_1e-16_ohm_m2": 40.3, "spin_polarisation_of_current_percent": 4}, "ground_state": {"method": "r²SCAN", "program": "dft", "energy_above_hull_meV_per_atom": 0, "magnetic_order": "ferromagnetic", "kind_of_order_is_decided_in_this_method": false}, "notes_on_the_results": {"notes": ["The plasma frequency is 1.52 eV in the ab plane and 2.97 along c, with a root mean square of 2.11.", "The resistivity times λ is 40.3 × 10⁻¹⁶ Ω m² in the ab plane and 14.8 along c, with a harmonic mean of 25.6.", "The mean plasma frequency is 1.52 eV for the majority spin and 1.46 eV for the minority spin, which add in squares. In these sums the two spins have 0.36 and 0.47 states per eV and atom, with root-mean-square velocities of 2.21 and 1.85 × 10⁵ m/s. With one relaxation time, the current's spin polarisation is 4%, in favour of the majority spin.", "The remaining notes are on the crystal's structure and ground state.", "The magnetic order is undecided, since the lowest states are too close to rank with confidence. DFT often gives a metal weak moments that the real one lacks, so this one's may not be real."]}, "run_times": {"this_property": ["r²SCAN single point with band energies, 16 runs (18 atoms, 324 k-points, spin-polarised): from 21 s (bands at 35 k-points) to 1.8 min (bands at 442 k-points) on 16 vCPUs, summing to 18 min.", "BoltzTraP2, band interpolation and Boltzmann transport, 6 runs (18 atoms, 23 bands): from 4 s (35 irreducible k-points) to 61 s (2,304 irreducible k-points) on 4 vCPUs (Intel Xeon), summing to 94 s.", "Together these used 4.8 vCPU-hours."]}}